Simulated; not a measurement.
{"formula": "YScCmSbO7", "space_group": "Imma", "property": "Bader charges", "method": {"name": "r²SCAN, with Bader's analysis of the density", "program": "our DFT code", "known_error": "In our tests on over 100 crystals, our DFT code's and VASP's mean charges of an element differed by 0.01 e in the median, and by about 0.3 e at most, in perchlorates, where our DFT code's match a calculation with all the electrons."}, "notes": ["A Bader charge is not an oxidation state: in a salt it's usually smaller, and in an alloy it also counts how the atoms share the space.", "Our own script averages the atoms' charges, and gives any maximum of the density on a bond between two like atoms of a non-metal or metalloid to those atoms.", "The values leave out spin–orbit coupling.", "The remaining notes are on the crystal's structure and ground state.", "Nearly all the compounds of Cm from which the hull is built are copies of like elements' compounds, so a missing competing phase is likelier than usual.", "The gap in r²SCAN is typically 20 to 30% too narrow, by our tests.", "With spin–orbit coupling a gap in r²SCAN is usually too narrow, so it needn't be nearer the real one than the gap without.", "r²SCAN can choose the wrong magnetic order, or give one to a crystal that really has none."], "structure": {"cell": {"a": 7.355, "b": 7.441, "c": 10.399}, "sites": [["Y", "4c", 0.25, 0.25, 0.25], ["Sc", "4d", 0.25, 0.25, 0.75], ["Cm", "4a", 0, 0, 0], ["Sb", "4b", 0, 0, 0.5], ["O", "4e", 0, 0.25, 0.1359], ["O", "4e", 0, 0.25, 0.4305], ["O", "4e", 0, 0.25, 0.8453], ["O", "16j", 0.1974, 0.0293, 0.6263]], "relaxed_in": "r²SCAN", "starting_structure": "a guess, made by putting other elements into another crystal's structure, with its cell estimated from like compounds, by learned potentials and a fit to DFT's volumes"}, "values": {"mean_charges_e": {"Y": 2.27, "Sc": 2.13, "Cm": 2.15, "Sb": 3.08, "O": -1.38}, "mean_basin_volumes_Å3": {"Y": 12.5, "Sc": 8.4, "Cm": 16.9, "Sb": 9.0, "O": 13.6}}, "ground_state": {"method": "r²SCAN", "program": "our DFT code", "energy_above_hull_meV_per_atom": 0, "magnetic_order": "antiferromagnetic"}, "run_times": {"this_property": ["Our DFT code, r²SCAN single point with Bader charges (22 atoms, 5×5×5 k-mesh, spin-polarised): 70 s on 16 vCPUs (Intel Xeon)."]}}